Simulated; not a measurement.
{"series": "Adsorption of CO on wurtzite ZnO(10-10)", "what_changes": "how the surface is ended", "about": "These values are gathered from the members' own records, and the series may have further members that aren't given here. A pair of members is compared in the methods that have both. The methods disagree on it if two put it in opposite orders, each by more than any stated margin, and it's otherwise too close to tell if one is within that margin. Signs are counted likewise. A percentage is null where the mean size is within the margin. Agreement between methods doesn't show that they're right.", "quantities": [{"quantity": "adsorption energy, in eV", "methods_and_checks": ["Plane-wave PAW DFT, with one adsorbate in a periodic slab's cell. A learned potential proposed the poses, r²SCAN+rVV10 relaxed the best, and the other functionals took its lowest structure, which they relaxed again on metals and left as it was elsewhere, so another form may be lower in them. Each value is for the lowest structure found in which the adsorbate stays whole, counted from the clean slab and the free adsorbate, and is negative for binding. A member that reacted in every start, or in effect in its lowest structure, is missing. Reactions weren't searched for and no barrier was calculated, so a member with no remark on a lower product may be only metastable too. Members can also differ in their cell, as each one's coverage shows, and unlike surfaces in their slab's thickness and in how fully they're ended."], "members": [{"member": "bare wurtzite ZnO(10-10)", "note": "0.7 per nm²; C bonded to the surface's Zn at 2.10 Å", "r²SCAN+rVV10": -0.67, "rev-vdW-DF2": -0.57, "RPBE-D3": -0.53, "HSE06-D3": -0.55, "ωB97M-V": -0.5}, {"member": "fluorinated wurtzite ZnO(10-10), with 11.9 F per nm²", "note": "0.7 per nm²; C bonded to the surface's O at 1.28 Å, with 3 Zn–O bonds of the slab opened, reaching below the outermost atoms; counted from a metastable form of the clean slab; its class is unchecked against measurements", "r²SCAN+rVV10": -0.43, "rev-vdW-DF2": -0.24, "RPBE-D3": 0.08, "HSE06-D3": -0.23, "ωB97M-V": -0.07}, {"member": "hydroxylated wurtzite ZnO(10-10), with 3.0 terminal OH, 3.0 bridging OH and 3.0 H₂O per nm²", "note": "0.7 per nm²; no bond to the surface; the search also met a lower product of a reaction, at -0.32 eV in r²SCAN+rVV10; its class is unchecked against measurements", "r²SCAN+rVV10": -0.23, "rev-vdW-DF2": -0.16, "RPBE-D3": -0.2, "HSE06-D3": -0.21, "ωB97M-V": -0.21}], "agreement": {"margin": 0.05, "all methods": {"on_each_member's_sign": {"agree": 2, "disagree": 1}, "on_each_pair's_order": {"agree": 2, "disagree": 1}}, "rev-vdW-DF2 against r²SCAN+rVV10": {"on_each_member's_sign": {"agree": 3, "disagree": 0}, "on_each_pair's_order": {"agree": 3, "disagree": 0}, "mean_difference": 0.12, "mean_absolute_difference_as_percent_of_the_mean_size": 27.1, "mean_absolute_difference_in_changes_between_members_as_percent_of_their_mean_size": 27.3}, "RPBE-D3 against r²SCAN+rVV10": {"on_each_member's_sign": {"agree": 2, "disagree": 1}, "on_each_pair's_order": {"agree": 2, "disagree": 1}, "mean_difference": 0.227, "mean_absolute_difference_as_percent_of_the_mean_size": 51.1, "mean_absolute_difference_in_changes_between_members_as_percent_of_their_mean_size": 109.1}, "HSE06-D3 against r²SCAN+rVV10": {"on_each_member's_sign": {"agree": 3, "disagree": 0}, "on_each_pair's_order": {"agree": 2, "disagree": 0, "too_close_to_tell": 1}, "mean_difference": 0.113, "mean_absolute_difference_as_percent_of_the_mean_size": 25.6, "mean_absolute_difference_in_changes_between_members_as_percent_of_their_mean_size": 40.9}, "ωB97M-V against r²SCAN+rVV10": {"on_each_member's_sign": {"agree": 3, "disagree": 0}, "on_each_pair's_order": {"agree": 2, "disagree": 1}, "mean_difference": 0.183, "mean_absolute_difference_as_percent_of_the_mean_size": 41.4, "mean_absolute_difference_in_changes_between_members_as_percent_of_their_mean_size": 77.3}}}]}